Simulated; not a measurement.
{"material": "Pm-3m MgPd(110) on Cmc2₁ Bi₂SiO₅(110)", "family": "metals on semiconductors and insulators", "design": {"substrate": "Bi2SiO5", "film": "MgPd", "fit": 1}, "method": "One abrupt interface between two stoichiometric slabs in vacuum, at 0 K, with the film strained to the substrate. Indices are on the axes of each space group's standard setting. Each crystal was relaxed beforehand in r²SCAN+rVV10 in VASP. The learned potential PET-MAD ranked its faces and endings, and with D3 chose the arrangement, and but for magnetic metals and some other magnets set the film's thinning and inner displacements and each slab's far face, which DFT holds as they are. r²SCAN+rVV10 in our DFT code (PAW, 480 eV, dipole correction) relaxed up to 6 Å on each side of the interface, and the same atoms of each slab alone, for up to three pairs of endings. The values are those of the pair with the highest work of separation less the cost of its two cuts, which is the potential's less what the bare slabs gain in DFT. Band edges are those of the unstrained bulk crystals in HSE06, plus any spin–orbit shift, lined up by the atoms' potentials in each slab's middle, and followed to the interface along any field there. The spin–orbit shifts of Bi₂SiO₅ are HSE06's own, on that build. They're how far the whole zone's edges move, against the mean potential, when the coupling is turned on.", "check_against_measurements": {"summary": "The barriers were compared with published measurements on 249 pairs, whatever face was measured and with a pair's two barriers related by its measured gap, and were 0.45 eV off for electrons and 0.53 for holes (root mean square), with the largest misses on wide gaps. Their differences between two substrates under one metal beat predicting none, though for electrons only narrowly without the gaps of over 5 eV, but those between two metals on one substrate didn't: they were 0.44 eV off against 0.38, though 70% of those measured at 0.2 eV or more had the right sign. The works were compared with those of 62 pairs, mostly from liquid drops on ceramics or glass and then raised by 28% (the median by which the solid metals' calculated surface energies exceed their liquids' measured surface tensions), and were 0.76 J/m² too high on average, most of all on nitrides, SiC and diamond, and their differences were worse than predicting none (1.04 against 0.54 J/m²). The dipole is unchecked. Where two metals' barriers were calculated to differ by 0.65 eV or more, the measured difference was typically a third of that, so a ranking of metals is the calculation's, and may not hold in real contacts. The 25 electron barriers that were calculated at 0.6 eV or less, with 1.5 eV or more for holes, were 0.5 eV too low on average. About a fifth of the library was added after this comparison: most of its magnets, ordered alloys and semimetals, every crystal of over 24 atoms, and those with Pr, Nd or a noble gas. Eleven electron barriers with those metals, seven of them Cr's, were then 0.77 eV off, or 0.43 without Cr on BN, which was 2.2 eV too low. Three more were stopped unfinished.", "properties": {"electron barrier": {"bar": "missed, with an error in a change of substrate of 0.63 eV, against a bar of 0.40 and 1.31 for predicting no change", "least_change_taken_as_resolved": "0.65 eV"}, "hole barrier": {"bar": "missed, with an error in a change of substrate of 0.80 eV, against a bar of 0.40 and 1.71 for predicting no change", "least_change_taken_as_resolved": "0.8 eV"}}, "failed": {"a barrier's change between two metals on one substrate": "an error of 0.44 eV, against a bar of 0.40 and 0.38 for predicting no change", "work of separation": "an error in a change of 1.04 J/m², against a bar of 0.45 and 0.54 for predicting no change"}}, "known_limit": "Against measurements of liquid metals on crystals with a gap, this method's works of separation did worse than predicting no change. They are those of ideal, clean faces, and can be many times the measured ones, above all on diamond, SiC and nitrides. Our DFT code often warns that a k-mesh, which is shifted off Γ, lacks the crystal's symmetry. For 107 bulk crystals with that warning, the HSE06 gaps were within 0.1 eV of VASP's. Its effect on the slabs is untested.", "warnings": ["Nothing tests how far the two crystals would react in time, or whether this interface could be grown. Other faces, endings or oxygen contents can give very different values."], "caution": "Some of these results are doubtful; see the notes after them.", "substrate": {"formula": "Bi2SiO5", "space_group": "Cmc2_1", "lattice_lengths_A": [15.134, 5.467, 5.31], "face": "(110)", "cells_in_the_ending": 1, "outer_planes_before_relaxing": "BiO, O₃ at 1.0 Å, Si at 1.4 Å, Bi at 1.7 Å", "on_the_relaxed_bare_face": "each element's outermost atom lies at a depth of 0.0 Å for Bi, 0.5 Å for O and 1.8 Å for Si", "hse06_gap_eV": 3.65, "r2scan_rvv10_gap_without_spin_orbit_coupling_eV": 3.26, "spin_orbit_coupling_included": true, "bare_ionisation_energy_eV": 5.96, "bare_electron_affinity_eV": 2.31}, "film": {"formula": "MgPd", "space_group": "Pm-3m", "lattice_lengths_A": [3.142, 3.142, 3.142], "face": "(110)", "cells_in_the_ending": 1, "outer_planes_before_relaxing": "MgPd, MgPd at 2.2 Å", "on_the_relaxed_bare_face": "each element's outermost atom lies at a depth of 0.0 Å for Mg and 0.3 Å for Pd", "note": "The lattice lengths are the unstrained crystal's, and the bare levels the strained film's.", "bare_work_function_eV": 4.12}, "fit": "3 cells of MgPd(110) on 1 of Bi₂SiO₅(110), with [1-11] along [001], in 42.7 Å² and 100 atoms; the film is strained by +4.5% and −2.4% in the plane and −1.0% along its normal", "values": {"electron_barrier_eV": 0.09, "hole_barrier_eV": 3.56, "work_of_separation_J_per_m2": 1.81, "shortest_distance_across_A": 1.97, "interface_dipole_eV": 1.71}, "standard_errors": {}, "definitions": {"electron_barrier_eV": "The substrate's conduction edge less the Fermi level.", "hole_barrier_eV": "The Fermi level less the substrate's valence edge.", "work_of_separation_J_per_m2": "The energy to part the interface into two relaxed slabs, with the film still strained.", "shortest_distance_across_A": "The shortest distance between an atom of the substrate and one of the film.", "interface_dipole_eV": "How far joining raises the film's levels against the substrate's, from where a common vacuum level puts them."}, "search": ["the learned potential PET-MAD, with D3's dispersion, relaxed 32 placings, and has a work of separation of 1.92 J/m² for this one", "Bi₂SiO₅ ends, before relaxing and in one cell of its face, in BiO, O₃ at 1.0 Å, Si at 1.4 Å, Bi at 1.7 Å", "MgPd ends, before relaxing and in one cell of its face, in MgPd, MgPd at 2.2 Å"], "other_endings": [], "bonding": "shortest distance across 1.97 Å (Mg–O, the film's atom first); contacts within 1.17 times their covalent radii and 0.7 Å of both atoms' shortest: Mg–O 11.7 per nm² at 1.97–2.33 Å, Pd–Bi 4.7 per nm² at 2.64–2.70 Å", "structure": {"cell_A": [[5.31, 0.0, 0.0], [0.0, 8.046, 0.0], [0.0, 0.0, 46.08]], "symbols": "Bi O O O O Si Bi O O Bi Si O O O O Bi Bi O O O O Si Bi O O Bi Si O O O O Bi Bi O O O O Si Bi O O Bi Si O O O O Bi Bi O O O O Si Bi O O Bi Si O O O O Bi Mg Pd Mg Pd Mg Pd Mg Pd Mg Pd Mg Pd Mg Pd Mg Pd Mg Pd Mg Pd Mg Pd Mg Pd Mg Pd Mg Pd Mg Pd Mg Pd Mg Pd Mg Pd", "substrate_atoms": 64, "positions_from_the_learned_potential_A": [[4.85, 4.35, 6.51], [3.32, 5.76, 7.0], [3.7, 2.76, 7.1], [0.66, 3.65, 8.11], [3.2, 0.24, 8.13], [3.05, 6.72, 8.27], [5.04, 1.54, 8.3], [1.51, 6.43, 8.84], [4.14, 6.16, 9.4], [2.44, 3.78, 9.62], [0.35, 6.21, 10.01], [0.7, 4.8, 10.69], [4.1, 2.15, 10.11], [1.43, 2.04, 10.3], [0.42, 7.44, 11.03], [2.65, 0.34, 11.18], [5.3, 2.79, 11.86], [3.05, 3.94, 11.93], [4.11, 1.1, 12.74], [1.45, 1.06, 12.84], [3.05, 6.56, 12.87], [2.94, 4.98, 13.16], [0.02, 7.51, 13.49], [1.52, 4.69, 13.96], [4.18, 4.6, 14.2], [2.68, 1.78, 14.66], [0.28, 4.31, 15.0], [0.39, 2.73, 15.28], [4.11, 0.18, 15.32], [1.45, 0.14, 15.41], [0.39, 5.34, 16.23], [2.68, 6.47, 16.36], [0.02, 0.96, 16.94], [3.05, 2.09, 17.07], [4.11, 7.29, 17.88], [1.45, 7.25, 17.98], [3.05, 4.7, 18.01], [2.94, 3.12, 18.3], [0.02, 5.65, 18.63], [1.52, 2.83, 19.1], [4.18, 2.74, 19.34], [2.68, 7.97, 19.8], [0.28, 2.45, 20.14], [0.39, 0.87, 20.42], [4.11, 6.37, 20.46], [1.45, 6.33, 20.56], [0.4, 3.47, 21.38], [2.68, 4.66, 21.44], [5.31, 7.19, 22.07], [3.09, 0.15, 22.36], [4.12, 5.41, 22.99], [1.48, 5.38, 23.13], [3.22, 2.71, 23.31], [3.04, 1.15, 23.63], [0.03, 3.75, 23.8], [1.59, 0.88, 24.41], [4.29, 0.59, 24.61], [2.71, 6.1, 24.8], [0.37, 0.7, 25.52], [0.68, 7.37, 26.35], [4.19, 4.69, 25.48], [1.48, 4.66, 25.81], [0.24, 2.0, 26.45], [2.86, 3.06, 26.57], [5.27, 6.01, 39.57], [4.39, 3.33, 39.33], [3.5, 4.68, 37.26], [0.85, 4.68, 37.3], [5.27, 6.02, 35.11], [4.39, 3.34, 35.11], [3.49, 4.69, 32.9], [0.83, 4.71, 32.9], [5.23, 5.91, 30.57], [4.41, 3.25, 30.8], [0.03, 5.46, 26.88], [3.4, 4.7, 28.64], [1.73, 3.33, 39.57], [0.85, 0.65, 39.33], [5.27, 1.99, 37.26], [2.62, 1.99, 37.3], [1.73, 3.34, 35.11], [0.85, 0.65, 35.11], [5.31, 1.98, 32.92], [2.63, 2.02, 32.94], [1.74, 3.46, 30.71], [0.85, 0.64, 30.67], [0.0, 2.13, 28.42], [2.69, 1.89, 28.93], [3.5, 0.65, 39.57], [2.62, 6.01, 39.33], [1.73, 7.36, 37.26], [4.39, 7.36, 37.3], [3.5, 0.65, 35.11], [2.62, 6.02, 35.11], [1.71, 7.38, 32.93], [4.4, 7.3, 32.97], [3.55, 0.59, 30.91], [2.55, 6.13, 30.78], [1.67, 7.48, 28.29], [4.24, 7.41, 28.73]], "relaxed_positions_A": [[4.85, 4.35, 6.51], [3.32, 5.76, 7.0], [3.7, 2.76, 7.1], [0.66, 3.65, 8.11], [3.2, 0.24, 8.13], [3.05, 6.72, 8.27], [5.04, 1.54, 8.3], [1.51, 6.43, 8.84], [4.14, 6.16, 9.4], [2.44, 3.78, 9.62], [0.35, 6.21, 10.01], [0.7, 4.8, 10.69], [4.1, 2.15, 10.11], [1.43, 2.04, 10.3], [0.42, 7.44, 11.03], [2.65, 0.34, 11.18], [5.3, 2.79, 11.86], [3.05, 3.94, 11.93], [4.11, 1.1, 12.74], [1.45, 1.06, 12.84], [3.05, 6.56, 12.87], [2.94, 4.98, 13.16], [0.02, 7.51, 13.49], [1.52, 4.69, 13.96], [4.18, 4.6, 14.2], [2.68, 1.78, 14.66], [0.28, 4.31, 15.0], [0.39, 2.73, 15.28], [4.11, 0.18, 15.32], [1.45, 0.14, 15.41], [0.39, 5.34, 16.23], [2.68, 6.47, 16.36], [0.02, 0.96, 16.94], [3.05, 2.09, 17.07], [4.11, 7.29, 17.88], [1.45, 7.25, 17.98], [3.05, 4.7, 18.01], [2.94, 3.12, 18.3], [0.02, 5.65, 18.63], [1.52, 2.83, 19.1], [4.18, 2.74, 19.34], [2.68, 7.97, 19.8], [0.28, 2.45, 20.14], [0.39, 0.87, 20.42], [4.11, 6.37, 20.46], [1.45, 6.33, 20.56], [0.4, 3.48, 21.37], [2.67, 4.62, 21.49], [5.31, 7.18, 22.07], [3.06, 0.2, 22.25], [4.11, 5.44, 22.98], [1.47, 5.39, 23.14], [3.16, 2.77, 23.21], [3.0, 1.2, 23.52], [-0.0, 3.8, 23.84], [1.56, 0.9, 24.3], [4.26, 0.65, 24.49], [2.65, 6.14, 24.85], [0.33, 0.72, 25.41], [0.64, 7.37, 26.2], [4.12, 4.7, 25.47], [1.41, 4.68, 25.82], [0.21, 2.01, 26.37], [2.79, 3.01, 26.53], [5.27, 5.97, 39.6], [4.39, 3.28, 39.36], [3.5, 4.63, 37.29], [0.85, 4.63, 37.33], [5.27, 5.97, 35.13], [4.39, 3.29, 35.13], [3.49, 4.64, 32.89], [0.83, 4.65, 32.9], [5.22, 5.85, 30.58], [4.43, 3.16, 30.8], [-0.06, 5.53, 26.85], [3.42, 4.6, 28.61], [1.73, 3.28, 39.6], [0.85, 0.6, 39.36], [5.27, 1.95, 37.29], [2.62, 1.95, 37.33], [1.73, 3.29, 35.13], [0.85, 0.61, 35.13], [5.3, 1.93, 32.94], [2.62, 1.98, 32.95], [1.75, 3.42, 30.7], [0.85, 0.61, 30.67], [-0.01, 2.06, 28.38], [2.68, 1.84, 28.89], [3.5, 0.6, 39.6], [2.62, 5.97, 39.36], [1.73, 7.31, 37.29], [4.39, 7.31, 37.33], [3.5, 0.61, 35.13], [2.62, 5.97, 35.13], [1.71, 7.32, 32.93], [4.4, 7.26, 32.96], [3.54, 0.55, 30.9], [2.54, 6.1, 30.75], [1.67, 7.45, 28.28], [4.25, 7.35, 28.71]], "largest_force_eV_per_A": 0.03}, "notes_on_the_results": {"warnings": ["The joined cell has rearranged, moving an atom of Mg in MgPd by 2.6 Å, and another search could end elsewhere.", "The crystals have begun to react or mix, and the values include that. These atoms have lost at least half of their shortest bonds to their own crystal, and are bonded to the other: 1 Mg of MgPd (from Pd to O).", "The comparison with measurements had no search of the whole zone, and took every spin–orbit shift from r²SCAN, so it doesn't test how the edges of Bi₂SiO₅ are found here."]}, "run_times": ["structure search with the learned potential PET-MAD and D3 (100 atoms): 288 s on 16 vCPUs (AMD EPYC).", "r²SCAN+rVV10 potentials and edges of a bulk crystal in our DFT code (16 atoms): 6 s on 16 vCPUs (AMD EPYC).", "HSE06 band edges of a bulk crystal in our DFT code (16 atoms): 21 s on 16 vCPUs (AMD EPYC).", "r²SCAN+rVV10 relaxation of a slab in our DFT code, 3 runs (36 to 100 atoms): 31 to 367 s each on 16 vCPUs (Intel Xeon).", "r²SCAN+rVV10 single point of a slab in our DFT code, 3 runs (36 to 100 atoms): 26 to 367 s each on 16 vCPUs (AMD EPYC, Intel Xeon).", "HSE06 band edges of Bi₂SiO₅, at listed points and over the zone, in our DFT code (16 atoms): 19 s on 16 vCPUs (AMD EPYC).", "HSE06 band edges of Bi₂SiO₅ over the zone, without and with spin–orbit coupling, each started from r²SCAN, in our DFT code (16 atoms): 125 s on 16 vCPUs (Intel Xeon)."]}